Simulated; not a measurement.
{"property": "binding of a point defect to a dislocation", "host": "W", "host_structure": "bcc", "dislocation": "⟨100⟩ edge dislocation", "burgers_vector": "⟨100⟩, 3.15 Å long", "line": "⟨011⟩", "glide_plane": "{011}", "defect": "V in place of W", "series": ["Substitutes for W, and its vacancy, at the ⟨100⟩ edge dislocation in W, by defect", "V in place of W at the dislocations of W, by dislocation", "Substitutional V at the ⟨100⟩ edge dislocation in bcc elements, by host"], "definition": "The defect's energy in the perfect crystal less that at its best place found at the core, each over the same cell without it, so that a positive value means attraction. The defect is defined by the atoms added and removed, and may take any shape.", "cell": "A periodic cell of 588 atoms, 8.9 Å long along the line, has two straight dislocations of opposite sign. Each lies 20 Å from the nearest other, and the cell was strained to cancel its mean normal stresses across the line, which leaves shear stresses of up to 0.7 GPa. One dislocation takes the defect.", "method": "Plane-wave PAW DFT in our DFT code, at 0 K, with no vibrations or spin–orbit coupling. Every run has a cutoff of 330 eV (the middle of its fade, and below the program's default for many elements), with our DFT code's larger frozen core for W, and Gaussian smearing of 0.25 eV. PBEsol relaxed the structures, at its own lattice. The values in r²SCAN and RPBE are single points on those, scaled to each one's own volume. Each supercell's energy follows our DFT code's search for lower electronic states, magnetic ones included. The reference is a perfect supercell of 252 atoms with the same length along the line. Forces are under 0.02 eV/Å, with the atoms over 11 Å across the line from the defect held, on a 1×1×2 k-mesh that is shifted by a quarter step. Half-shifted meshes of 2×2×7 and 3×3×7 in the two cells, run from the same moments with no new search, change PBEsol's binding by +0.02 eV, which is added to each method's value. They also decide between places within 0.08 eV.", "search": "At the core the learned potential PET-OMat made 47 relaxations, from unlike sites and from random leaps. DFT relaxed 4 structures: the lowest of those and some sites picked for their strain or bonding. The perfect crystal was searched likewise, with 1 in DFT.", "known_errors": "This kind of calculation narrowly missed its check against measurements. r²SCAN gave 9 of 13 bindings within a factor of 1.5 (median error 18%), while H in Al, N in Fe, O in Ta and Ag in Al were 36 to 70% too weak. Differences between like cases had 13 of 16 signs right, but a median error of 53%, where 50% was allowed. That covers only the hosts Al, Fe, Ni, Cu, Ag, Ta and W. In a test with embedded-atom potentials, this cell bound a vacancy 3% more strongly in W and 0% more strongly in Fe than a cell over twice as wide. In 5 DFT repeats, a line at least half as long again changed the binding by 0.015 eV (3%) on average. In 11 random cases, a search twice as wide and from another seed changed none by over 0.03 eV (3%). On nine bindings in Al, Cu, Mo and W, eight of them in smaller cells, r²SCAN in VASP differed by 0.012 eV (2%) on average, and by at most 0.035 eV (9%). On 27 in Al, Nb and Ta it differed by 0.029 eV (4%) on average, and most for Fe, whose moments differed too: by 0.12 eV (14%) in Ta, and by 0.23 eV in Nb, where our DFT code found no binding. In 58 tests of r²SCAN, PBEsol and RPBE on small cells, these settings gave forces within 0.5% of those at 600 eV with the default cores.", "binding_energy_eV": {"PBEsol": 0.65, "r²SCAN": 0.62, "RPBE": 0.55}, "agreement": "All find attraction. They span 0.10 eV, or 16% of their mean size.", "by_place": {"about": "PBEsol's binding at each unlike place that it relaxed, on the relaxations' mesh, plus the finer meshes' change of the best place's binding. So the other rows can be 0.1 eV off.", "columns": ["x from the core's middle (Å)", "y", "the clean site's volume (% over the crystal's)", "nearest atoms", "binding (eV)"], "rows": [[0.8, -1.5, -5.7, "11 W at 2.49–3.05 Å", 0.65], [-0.7, -3.5, -5.4, "12 W at 2.52–3.13 Å", 0.35], [16.0, -0.6, -0.1, "14 W at 2.69–3.15 Å", -0.01, "between the dislocations"], [1.5, 1.0, 24.5, "8 W at 2.50–3.09 Å", -0.17]]}, "structures_in_PBEsol": {"about": "Of the main states. Atoms are given in Å from the guest, with z along the line, and at the core y normal to {011}. The crystal's nearest neighbours are 2.73 Å apart. A Löwdin charge depends on its basis, and suits only a comparison of the two places.", "clean_core": {"atoms_unlike_the_crystal's_by_common_neighbour_analysis_in_4.46_ang_of_line": {"other": 10}}, "at_the_core": {"ang_from_the_core's_middle": 1.7, "side": "the extra half-plane's (compressed)", "clean_site's_Voronoi_volume_percent_over_the_crystal's": -5.7, "nearest_atoms": "11 W at 2.49–3.05 Å", "ang_off_its_site": 0.08, "host_atoms_that_moved_over_0.3_bonds": 0, "Lowdin_charge_e": 0.26, "moment_added_to_the_cell_muB": 0.0, "atoms": ["V 0.00 0.00 0.00", "W -1.46 -2.01 0.00", "W 0.65 2.42 0.00", "W 1.53 -2.03 0.00", "W -1.34 0.27 -2.19", "W -1.34 0.28 2.19", "W 1.37 0.23 2.20", "W 1.37 0.23 -2.20", "W -2.74 0.45 0.00", "W 2.82 0.36 0.00", "W 0.03 -2.08 -2.23", "W 0.03 -2.08 2.23"]}, "in_the_perfect_crystal": {"nearest_atoms": "14 W at 2.71–3.14 Å", "ang_off_its_site": 0.0, "host_atoms_that_moved_over_0.3_bonds": 0, "Lowdin_charge_e": 0.33, "moment_added_to_the_cell_muB": 0.0, "atoms": ["V 0.00 0.00 0.00", "W 1.56 2.21 0.00", "W -1.57 2.21 0.00", "W 1.57 -2.21 0.00", "W -1.57 -2.21 0.00", "W 1.56 0.00 2.22", "W -1.57 0.00 -2.22", "W 1.56 0.00 -2.22", "W -1.57 0.00 2.22", "W 3.14 0.00 0.00", "W 0.00 2.22 2.22", "W 0.00 2.22 -2.22", "W -3.14 0.00 0.00", "W 0.00 -2.22 2.22", "W 0.00 -2.22 -2.22"]}}, "run_times": ["PBEsol relaxation of the host alone in the dipole's cell, with a search for lower electronic states, in our DFT code (588 atoms): 131 s on one H200.", "a search of a defect's sites and shapes, with the learned potential PET-OMat, 2 runs (252 to 588 atoms): 55 to 108 s each on 16 vCPUs (AMD EPYC, Intel Xeon).", "PBEsol relaxation of the defect in the dipole's cell, with a search for lower electronic states, in our DFT code, 4 runs (588 atoms): 122 to 143 s each on one H100.", "PBEsol single point of the host alone in the dipole's cell, on a finer mesh, in our DFT code (588 atoms): 66 s on one H200.", "PBEsol single point of the defect in the dipole's cell, on a finer mesh, in our DFT code (588 atoms): 70 s on one H100.", "r²SCAN single point of the defect in the dipole's cell, with a search for lower electronic states, in our DFT code (588 atoms): 193 s on one H100.", "r²SCAN single point of the host alone in the dipole's cell, with a search for lower electronic states, in our DFT code (588 atoms): 182 s on one H200.", "RPBE single point of the defect in the dipole's cell, with a search for lower electronic states, in our DFT code (588 atoms): 110 s on one H100.", "RPBE single point of the host alone in the dipole's cell, with a search for lower electronic states, in our DFT code (588 atoms): 100 s on one H200.", "PBEsol relaxation of the host alone in the perfect supercell, with a search for lower electronic states, in our DFT code (252 atoms): 553 s on 16 vCPUs (AMD EPYC).", "PBEsol relaxation of the defect in the perfect supercell, with a search for lower electronic states, in our DFT code (252 atoms): 28 s on one H100.", "PBEsol single point of the host alone in the perfect supercell, on a finer mesh, in our DFT code (252 atoms): 38 s on one H200.", "PBEsol single point of the defect in the perfect supercell, on a finer mesh, in our DFT code (252 atoms): 28 s on one H100.", "r²SCAN single point of the defect in the perfect supercell, with a search for lower electronic states, in our DFT code (252 atoms): 38 s on one H100.", "r²SCAN single point of the host alone in the perfect supercell, with a search for lower electronic states, in our DFT code (252 atoms): 1,137 s on 16 vCPUs (AMD EPYC).", "RPBE single point of the defect in the perfect supercell, with a search for lower electronic states, in our DFT code (252 atoms): 25 s on one H100.", "RPBE single point of the host alone in the perfect supercell, with a search for lower electronic states, in our DFT code (252 atoms): 642 s on 16 vCPUs (AMD EPYC)."]}